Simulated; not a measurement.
{"material": "P6₄22 TaSi₂(10-10) on Pm-3m CsPbF₃(110)", "family": "metals on semiconductors and insulators", "design": {"substrate": "CsPbF3", "film": "TaSi2", "fit": 1}, "method": "One abrupt interface between two stoichiometric slabs in vacuum, at 0 K, with the film strained to the substrate. Indices are on the axes of each space group's standard setting. Each crystal was relaxed beforehand in r²SCAN+rVV10 in VASP. The learned potential PET-MAD ranked its faces and endings, and with D3 chose the arrangement, and but for magnetic metals and some other magnets set the film's thinning and inner displacements and each slab's far face, which DFT holds as they are. r²SCAN+rVV10 in our DFT code (PAW, 480 eV, dipole correction) relaxed up to 6 Å on each side of the interface, and the same atoms of each slab alone, for up to three pairs of endings. The values are those of the pair with the highest work of separation less the cost of its two cuts, which is the potential's less what the bare slabs gain in DFT. Band edges are those of the unstrained bulk crystals in HSE06, plus any spin–orbit shift, lined up by the atoms' potentials in each slab's middle, and followed to the interface along any field there. The spin–orbit shifts of CsPbF₃ are HSE06's own, on that build. They're how far the whole zone's edges move, against the mean potential, when the coupling is turned on.", "check_against_measurements": {"summary": "The barriers were compared with published measurements on 249 pairs, whatever face was measured and with a pair's two barriers related by its measured gap, and were 0.45 eV off for electrons and 0.53 for holes (root mean square), with the largest misses on wide gaps. Their differences between two substrates under one metal beat predicting none, though for electrons only narrowly without the gaps of over 5 eV, but those between two metals on one substrate didn't: they were 0.44 eV off against 0.38, though 70% of those measured at 0.2 eV or more had the right sign. The works were compared with those of 62 pairs, mostly from liquid drops on ceramics or glass and then raised by 28% (the median by which the solid metals' calculated surface energies exceed their liquids' measured surface tensions), and were 0.76 J/m² too high on average, most of all on nitrides, SiC and diamond, and their differences were worse than predicting none (1.04 against 0.54 J/m²). The dipole is unchecked. Where two metals' barriers were calculated to differ by 0.65 eV or more, the measured difference was typically a third of that, so a ranking of metals is the calculation's, and may not hold in real contacts. The 25 electron barriers that were calculated at 0.6 eV or less, with 1.5 eV or more for holes, were 0.5 eV too low on average. About a fifth of the library was added after this comparison: most of its magnets, ordered alloys and semimetals, every crystal of over 24 atoms, and those with Pr, Nd or a noble gas. Eleven electron barriers with those metals, seven of them Cr's, were then 0.77 eV off, or 0.43 without Cr on BN, which was 2.2 eV too low. Three more were stopped unfinished.", "properties": {"electron barrier": {"bar": "missed, with an error in a change of substrate of 0.63 eV, against a bar of 0.40 and 1.31 for predicting no change", "least_change_taken_as_resolved": "0.65 eV"}, "hole barrier": {"bar": "missed, with an error in a change of substrate of 0.80 eV, against a bar of 0.40 and 1.71 for predicting no change", "least_change_taken_as_resolved": "0.8 eV"}}, "failed": {"a barrier's change between two metals on one substrate": "an error of 0.44 eV, against a bar of 0.40 and 0.38 for predicting no change", "work of separation": "an error in a change of 1.04 J/m², against a bar of 0.45 and 0.54 for predicting no change"}}, "known_limit": "Against measurements of liquid metals on crystals with a gap, this method's works of separation did worse than predicting no change. They are those of ideal, clean faces, and can be many times the measured ones, above all on diamond, SiC and nitrides.", "warnings": ["Nothing tests how far the two crystals would react in time, or whether this interface could be grown. Other faces, endings or oxygen contents can give very different values."], "caution": "Some of these results are doubtful; see the notes after them.", "substrate": {"formula": "CsPbF3", "space_group": "Pm-3m", "lattice_lengths_A": [4.801, 4.801, 4.801], "face": "(110)", "cells_in_the_ending": 1, "outer_planes_before_relaxing": "F, CsPbF at 1.7 Å (the cut goes through a plane of F₂, and leaves it partly filled, with F)", "on_the_relaxed_bare_face": "each element's outermost atom lies at a depth of 0.0 Å for F, 0.7 Å for Pb and 1.0 Å for Cs", "hse06_gap_eV": 2.59, "r2scan_rvv10_gap_without_spin_orbit_coupling_eV": 3.04, "spin_orbit_coupling_included": true, "bare_ionisation_energy_eV": 4.84, "bare_electron_affinity_eV": 2.25}, "film": {"formula": "TaSi2", "space_group": "P6_422", "lattice_lengths_A": [4.767, 4.767, 6.553], "face": "(10-10)", "cells_in_the_ending": 1, "outer_planes_before_relaxing": "Ta, Si₂ at 0.7 Å, Si at 1.3 Å, Ta₂ at 2.1 Å", "on_the_relaxed_bare_face": "each element's outermost atom lies at a depth of 0.0 Å for Ta and 0.4 Å for Si", "note": "The lattice lengths are the unstrained crystal's, and the bare levels the strained film's.", "bare_work_function_eV": 3.87}, "fit": "1 cell of TaSi₂(10-10) on 1 of CsPbF₃(110), with [1-210] along [001], in 32.6 Å² and 57 atoms; the film is strained by +3.6% and +0.7% in the plane and −0.8% along its normal", "values": {"electron_barrier_eV": 0.7, "hole_barrier_eV": 1.89, "work_of_separation_J_per_m2": 1.28, "shortest_distance_across_A": 1.99, "interface_dipole_eV": 0.92}, "standard_errors": {}, "definitions": {"electron_barrier_eV": "The substrate's conduction edge less the Fermi level.", "hole_barrier_eV": "The Fermi level less the substrate's valence edge.", "work_of_separation_J_per_m2": "The energy to part the interface into two relaxed slabs, with the film still strained.", "shortest_distance_across_A": "The shortest distance between an atom of the substrate and one of the film.", "interface_dipole_eV": "How far joining raises the film's levels against the substrate's, from where a common vacuum level puts them."}, "search": ["the learned potential PET-MAD, with D3's dispersion, relaxed 32 placings of 2 pairs of endings, and has a work of separation of 1.37 J/m² for this one", "CsPbF₃ ends, before relaxing and in one cell of its face, in F, CsPbF at 1.7 Å (the cut goes through a plane of F₂, and leaves it partly filled, with F)", "TaSi₂ ends, before relaxing and in one cell of its face, in Ta, Si₂ at 0.7 Å, Si at 1.3 Å, Ta₂ at 2.1 Å", "TaSi₂ is chiral, and the search may have laid it in either hand"], "other_endings": ["in the same DFT with TaSi₂ ending in Si₂, Si at 0.7 Å, Ta₂ at 1.4 Å, Si at 2.2 Å, which ranks 0.37 J/m² behind: electron barrier 0.59 eV, hole barrier 2.00 eV, dipole +1.59 eV and work of separation 0.88 J/m², with a bare work function of 4.43 eV for TaSi₂ and Si–F nearest across (its joined cell's furthest atom, of F, moved 1.31 Å; less sure, for a rearranged joined cell and a rearranged bare slab)"], "bonding": "shortest distance across 1.99 Å (Ta–F, the film's atom first); contacts within 1.17 times their covalent radii and 0.7 Å of both atoms' shortest: Ta–F 3.1 per nm² at 1.99 Å, Si–Cs 3.1 per nm² at 4.13 Å", "structure": {"cell_A": [[4.801, 0.0, 0.0], [0.0, 6.79, 0.0], [0.0, 0.0, 44.8]], "symbols": "F Cs Pb F F F Cs Pb F F F Cs Pb F F F Cs Pb F F F Cs Pb F F F Cs Pb F F Si Si Si Ta Ta Si Si Si Ta Si Si Si Ta Ta Si Si Si Ta Si Si Si Ta Ta Si Si Si Ta", "substrate_atoms": 30, "positions_from_the_learned_potential_A": [[2.4, 2.37, 6.83], [4.8, 3.56, 7.85], [2.4, 0.25, 7.56], [0.0, 0.37, 7.94], [2.39, 5.19, 9.27], [2.4, 1.35, 9.48], [0.0, 0.02, 11.0], [2.41, 3.43, 10.95], [0.02, 3.49, 11.15], [2.4, 1.7, 12.64], [2.4, 5.09, 12.64], [0.0, 3.4, 14.33], [2.4, 0.0, 14.33], [0.0, 0.0, 14.33], [2.4, 5.09, 16.03], [2.4, 1.7, 16.03], [0.0, 0.0, 17.73], [2.4, 3.4, 17.73], [0.0, 3.4, 17.73], [2.4, 1.7, 19.43], [2.4, 5.09, 19.43], [0.01, 3.44, 21.09], [2.4, 6.75, 21.05], [0.0, 6.72, 20.83], [2.43, 4.83, 22.66], [2.39, 1.8, 22.95], [4.78, 0.3, 23.89], [2.41, 3.46, 24.63], [0.04, 3.44, 24.11], [2.42, 6.24, 25.05], [0.9, 4.41, 37.97], [3.6, 1.76, 37.96], [2.25, 6.48, 37.59], [3.39, 4.24, 36.9], [1.1, 1.93, 36.9], [4.65, 6.48, 36.25], [3.51, 2.0, 35.46], [0.98, 4.18, 35.46], [2.24, 6.48, 34.86], [3.5, 4.24, 34.21], [0.99, 1.93, 34.21], [4.65, 6.48, 33.61], [1.05, 4.23, 32.85], [3.45, 1.95, 32.85], [2.24, 6.48, 32.14], [1.11, 1.96, 31.45], [3.38, 4.22, 31.46], [4.65, 6.48, 30.84], [1.08, 4.21, 30.16], [3.42, 1.97, 30.15], [2.25, 6.49, 29.65], [3.42, 4.26, 28.76], [1.07, 1.92, 28.76], [4.67, 6.49, 27.98], [3.43, 1.91, 27.43], [1.05, 4.25, 27.5], [2.28, 6.44, 26.99]], "relaxed_positions_A": [[2.4, 2.37, 6.83], [4.8, 3.56, 7.85], [2.4, 0.25, 7.56], [0.0, 0.37, 7.94], [2.39, 5.19, 9.27], [2.4, 1.35, 9.48], [0.0, 0.02, 11.0], [2.41, 3.43, 10.95], [0.02, 3.49, 11.15], [2.4, 1.7, 12.64], [2.4, 5.09, 12.64], [0.0, 3.4, 14.33], [2.4, 0.0, 14.33], [0.0, 0.0, 14.33], [2.4, 5.09, 16.03], [2.4, 1.7, 16.03], [0.0, 0.0, 17.73], [2.4, 3.4, 17.73], [0.0, 3.4, 17.73], [2.4, 1.7, 19.43], [2.4, 5.09, 19.43], [0.01, 3.42, 21.06], [2.4, 6.76, 21.07], [-0.01, 6.73, 20.77], [2.43, 4.83, 22.58], [2.4, 1.85, 22.83], [4.79, 0.36, 23.91], [2.4, 3.52, 24.53], [0.06, 3.45, 23.98], [2.42, 6.2, 25.04], [0.9, 4.38, 38.07], [3.6, 1.72, 38.07], [2.25, 6.45, 37.7], [3.39, 4.21, 37.0], [1.1, 1.9, 37.0], [4.65, 6.45, 36.36], [3.51, 1.97, 35.56], [0.98, 4.15, 35.57], [2.25, 6.45, 34.96], [3.5, 4.21, 34.31], [0.99, 1.9, 34.31], [4.65, 6.45, 33.71], [1.05, 4.2, 32.96], [3.45, 1.92, 32.96], [2.25, 6.45, 32.24], [1.1, 1.94, 31.53], [3.4, 4.17, 31.53], [4.65, 6.45, 30.93], [1.1, 4.2, 30.22], [3.4, 1.9, 30.21], [2.25, 6.45, 29.7], [3.45, 4.21, 28.84], [1.05, 1.9, 28.84], [4.67, 6.45, 28.07], [3.35, 1.86, 27.48], [1.1, 4.24, 27.54], [2.28, 6.41, 27.01]], "largest_force_eV_per_A": 0.061}, "notes_on_the_results": {"warnings": ["CsPbF₃'s bare levels, and so the dipole, are those of its partly filled plane, and may be far from a real surface's. So may the line-up, where the crystals hardly bond.", "The joined cell has rearranged, moving an atom of F in CsPbF₃ by 1.6 Å, and another search could end elsewhere.", "Alone, the slab of CsPbF₃ has rearranged, moving an atom of F by 1.3 Å, much as in the joined cell. Its bare levels are that slab's, and the work is measured against it.", "The comparison with measurements had no search of the whole zone, and took every spin–orbit shift from r²SCAN, so it doesn't test how the edges of CsPbF₃ are found here."]}, "run_times": ["structure search with the learned potential PET-MAD and D3 (57 atoms): 133 s on 16 vCPUs (AMD EPYC).", "r²SCAN+rVV10 potentials and edges of a bulk crystal in our DFT code (5 atoms): 5 s on 16 vCPUs (AMD EPYC).", "HSE06 band edges of a bulk crystal in our DFT code (5 atoms): 5 s on 16 vCPUs (AMD EPYC).", "r²SCAN+rVV10 relaxation of a slab in our DFT code, 5 runs (27 to 57 atoms): 26 to 292 s each on 16 vCPUs (AMD EPYC, Intel Xeon).", "r²SCAN+rVV10 single point of a slab in our DFT code, 5 runs (27 to 57 atoms): 18 to 137 s each on 16 vCPUs (AMD EPYC, Intel Xeon).", "HSE06 band edges of CsPbF₃, at listed points and over the zone, in our DFT code (5 atoms): 9 s on 16 vCPUs (AMD EPYC).", "HSE06 band edges of CsPbF₃ over the zone, without and with spin–orbit coupling, each started from r²SCAN, in our DFT code (5 atoms): 24 s on 16 vCPUs (Intel Xeon)."]}